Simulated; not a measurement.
{"formula": "RaBeH4", "space_group": "Ama2", "property": "effective masses", "method": {"name": "r²SCAN without spin–orbit coupling or phonons, as the bare bands' conductivity masses, averaged over each edge's carriers at 300 K", "program": "The DFT code and BoltzTraP2 26.3.1", "known_error": "In our tests against HSE06 with spin–orbit coupling, r²SCAN's mean masses were 8% off for the electrons of 12 semiconductors and 13% off for the holes of nine, which were mostly too light."}, "notes": ["A carrier's mass is the harmonic mean over directions.", "The distance to the next band is the least at one k-point, among the states within 0.1 eV of the edge.", "Spin–orbit coupling on its heavy atoms can change the masses markedly.", "Coordinates of k are in the reciprocal axes of the conventional cell.", "The remaining notes are on the crystal's structure and ground state.", "Nearly all the compounds of Ra from which the hull is built are copies of like elements' compounds, so a missing competing phase is likelier than usual.", "The gap in r²SCAN is typically 20 to 30% too narrow, by our tests."], "values": {"electron_mass_mₑ": 0.57, "electron_masses_by_direction_mₑ": {"along a": 0.5, "along b": 0.58, "along c": 0.65}, "electron_density_of_states_mass_mₑ": 0.92, "effective_density_of_conduction_states_at_300_K_per_cm3": 2.2e+19, "conduction_bottom_at": "zone-boundary point k = (0, 0.5, 0.5)", "distance_to_the_next_conduction_band_eV": 0.88, "hole_mass_mₑ": 2.0, "hole_masses_by_direction_mₑ": {"along a": 1.1, "along b": 2.4, "along c": 4.6}, "hole_density_of_states_mass_mₑ": 3.4, "effective_density_of_valence_states_at_300_K_per_cm3": 1.6e+20, "valence_top_at": "near k = (0, 1, 0.26)", "distance_to_the_next_valence_band_eV": 0.01}, "structure": {"cell": {"a": 8.824, "b": 8.693, "c": 4.543}, "sites": [["Ra", "4a", 0, 0, 0], ["Be", "4b", 0.25, 0.1391, 0.4625], ["H", "4b", 0.25, 0.1463, 0.1502], ["H", "4b", 0.25, 0.478, 1.0464], ["H", "8c", 0.1081, 0.2029, 0.5608]], "relaxed_in": "r²SCAN", "starting_structure": "a guess, made by putting other elements into another crystal's structure, with its cell estimated from like compounds, by learned potentials and a fit to DFT's volumes"}, "ground_state": {"method": "r²SCAN", "program": "dft", "energy_above_hull_meV_per_atom": 0, "magnetic_order": "none"}, "run_times": {"this_property": ["r²SCAN single point with band energies, 2 runs (12 atoms, 48 k-points): 5 s (bands at 1 k-point) and 17 s (bands at 65 k-points) on 4 vCPUs (Intel Xeon).", "r²SCAN single point with band energies, 4 runs (12 atoms, 48 k-points): from 13 s (bands at 320 k-points) to 22 s (bands at 254 k-points) on 16 vCPUs (Intel Xeon), summing to 73 s.", "BoltzTraP2, band interpolation and Boltzmann transport (12 atoms, 6 bands, 547 irreducible k-points): 6 s on 4 vCPUs (Intel Xeon).", "Together these used 21 vCPU-minutes."]}}